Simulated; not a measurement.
{"title": "Diffusion of Sb through NbB₂, as an interstitial", "series": ["Guests in NbB₂, between the sites", "Sb in conducting borides, oxides and phosphides, between the sites"], "method": "Plane-wave PAW DFT in our DFT code, in a neutral periodic cell of the ideal crystal, of fixed size, at 0 K, with no zero-point energy or spin–orbit coupling. The learned potential PET-OMat-S 1.0 proposed starting structures, and gives none of the values. r²SCAN relaxed them with quicker settings: a 2×2×2 k-mesh, a smearing of 0.2 eV, coarser grids, larger cores for a host's late metals, and plane waves that fade out around 390 eV. r²SCAN's energies are single points at those structures, on a 6×6×5 mesh (interpolated from a coarser one) with that cutoff at 390 eV and a search for lower electronic and magnetic states, and are extrapolated from a smearing of 0.1 eV to none. PBEsol, RPBE and optB86b-vdW gave single points on the coarse mesh, with spin only where r²SCAN has moments and with those structures stretched to each one's own lattice, and take r²SCAN's correction for the mesh.", "search": "The potential found 40 forms and tried 250 paths between them. r²SCAN then made 46 relaxations, screened the saddles that could matter by single points, and made 44 climbing-image elastic bands, from bent starts. No saddle's vibrations were calculated. The search lets the guest push out a host atom that stays near, but adds no other defect to the ideal crystal. This is diffusion through the perfect lattice, while in a real film grain boundaries are often much faster.", "definitions": "The migration barrier is the highest saddle of the lowest path found on which the guest can travel without end, over the defect's lowest form. The highest saddle over the guest's own element is the solution energy plus the barrier. The guest comes from rhombohedral Sb. A relaxation volume is by how much the defect would swell the crystal at a fixed shape (which the bulk modulus also assumes), and directions are on the conventional cell's three axes.", "known_errors": "Interstitials' barriers in compounds haven't been checked against measurements. In tests, a final mesh 1.6 times as dense moved 9 barriers by 0.01 eV on average (0.4% of their size, and 0.03 eV at most), and 21 vacancies' formation energies by 0.03 eV on average (1.4% of their size, and 0.13 eV at most). Cells of twice the size moved 14 barriers by 0.09 eV on average (3.0% of their size, and 0.39 eV at most), and 12 vacancies' formation energies by 0.07 eV on average (2.3% of their size, and 0.29 eV at most). VASP in our DFT code's place moved 7 barriers by 0.01 eV on average (0.3% of their size, and 0.02 eV at most), and 4 vacancies' formation energies by 0.01 eV on average (0.3% of their size, and 0.02 eV at most). The search can miss a lower path or form. Of 53 routes that a test searched again, twice as hard and with other potentials, 4 ended with a saddle or a resting form over 0.1 eV lower, and 2 with one that much higher, by up to 23% of the barrier. ", "host": {"name": "NbB₂", "structure": "AlB₂ type", "space_group": "P6/mmm (191)", "r²SCAN lattice constants, Å": [3.102, 3.102, 3.324], "r²SCAN bulk modulus, GPa": 297, "supercell": "192 sites, at least 12.41 Å from their images", "formation energy, eV per atom": {"r²SCAN": -0.75, "PBEsol": -0.79, "RPBE": -0.71, "optB86b-vdW": -0.74}, "r²SCAN mean Bader charges, e": {"Nb": 1.42, "B": -0.71}}, "values": {"migration barrier, eV": {"r²SCAN": 1.98, "PBEsol": 2.02, "RPBE": 1.8, "optB86b-vdW": 1.91}, "solution energy, eV": {"r²SCAN": 13.83, "PBEsol": 13.82, "RPBE": 13.41, "optB86b-vdW": 13.5}, "highest saddle over the guest's own element, eV": {"r²SCAN": 15.81, "PBEsol": 15.84, "RPBE": 15.21, "optB86b-vdW": 15.41}, "directions": "That barrier is for travel within the (0 0 1) plane or any equivalent.", "migration barrier in all three dimensions (an upper bound), eV": {"r²SCAN": 4.49, "PBEsol": 4.21, "RPBE": 4.2, "optB86b-vdW": 4.2}, "with the guest never resting on a host atom's site": {"lowest such form over the lowest of all, eV": {"r²SCAN": 0.35, "PBEsol": 0.45, "RPBE": 0.27, "optB86b-vdW": 0.37}, "migration barrier from that form, eV": {"r²SCAN": 4.35, "PBEsol": 4.12, "RPBE": 4.18, "optB86b-vdW": 4.09}}, "agreement": "r²SCAN, PBEsol, RPBE and optB86b-vdW put the migration barrier from 1.80 to 2.02 eV, a spread of 11% of r²SCAN's value."}, "rates": {"about": "Each is log₁₀ of a rate in s⁻¹, as ν exp(−E/kT) with that functional's energy. ν is 21 THz, the frequency in a sine-shaped well of the limiting hop's r²SCAN height, length and mass. That leaves out the entropy and the number of equivalent hops, which can add two or more decades, and an error of 0.1 eV is 0.75 decades at 400 °C.", "one interstitial's passages over the highest saddle": {"100 °C": {"r²SCAN": -13.4, "PBEsol": -14.0, "RPBE": -11.0, "optB86b-vdW": -12.5}, "400 °C": {"r²SCAN": -1.5, "PBEsol": -1.8, "RPBE": -0.1, "optB86b-vdW": -1.0}, "800 °C": {"r²SCAN": 4.0, "PBEsol": 3.8, "RPBE": 4.9, "optB86b-vdW": 4.4}}}, "the lowest form, in r²SCAN": {"form": "The guest is on a site of B, 0.17 Å from its centre. Empty or shared site: B (2.9 Å from the guest). An atom of B (3.1 Å from the guest) lies off the sites, 1.55 Å from an atom of B. An atom of B (3.1 Å from the guest) lies off the sites, 1.55 Å from an atom of B.", "guest's nearest atoms' distances, Å": {"B": [2.12, 2.15, 2.15], "Nb": [2.67, 2.67, 2.67, 2.68, 2.73, 2.73]}, "guest's moment, μB": 0.0, "relaxation volume, Å³": 32.2, "atoms around the guest (x y z from it, Å)": "B -0.18 -2.11 0.00; B 1.89 1.01 0.00; B -1.92 0.97 0.00; Nb -0.20 1.88 -1.88; Nb -0.20 1.89 1.88; Nb 1.42 -1.03 -2.02; Nb 1.42 -1.03 2.02; Nb -1.80 -0.99 1.80; Nb -1.81 -0.99 -1.79; B 1.46 2.65 0.00; B 1.41 -2.70 0.00; B 2.97 -0.03 -0.77; B 2.97 -0.03 0.78; B -1.72 2.68 0.00; B -1.75 -2.76 0.00; B -3.31 -0.05 0.00; B 2.92 -1.68 0.00; B -0.19 -0.04 -3.39; B -0.19 -0.04 3.39"}, "the highest saddle, in r²SCAN": {"on a hop in which": "an atom of B moves 1.26 Å", "guest's nearest atoms' distances, Å": {"B": [2.29, 2.35, 2.52, 2.7, 2.71, 2.75], "Nb": [2.6, 2.61, 2.62, 2.62]}, "guest's moment, μB": 0.0, "relaxation volume, Å³": 35.6, "atoms around the guest (x y z from it, Å)": "B 2.17 -0.72 0.13; B 0.46 2.31 0.05; B -0.13 -2.38 -0.81; Nb -1.16 1.44 -1.83; Nb 0.48 -1.46 2.10; Nb -1.15 1.38 1.91; Nb 0.51 -1.19 -2.28; B -2.66 0.45 0.06; B -1.12 -2.43 0.42; B 1.55 -2.15 -0.75; Nb 2.04 1.38 -1.70; Nb 2.04 1.31 1.77; B 2.13 -2.36 0.69; B 0.58 -3.22 0.39; B -1.10 3.11 0.05; Nb -2.59 -1.38 -1.60; B -2.63 2.21 0.06; Nb -2.65 -1.39 1.78"}, "path": {"about": "Energies here are r²SCAN's with the quicker settings, over form A, which is the lowest with the final ones. These hops can be repeated without end, and each round advances the guest by 1.55 Å along [0 1 0] on average.", "forms": {"A": {"energy, eV": 0.0, "form": "The guest is on a site of B, 0.17 Å from its centre. Empty or shared site: B (2.9 Å from the guest). An atom of B (3.1 Å from the guest) lies off the sites, 1.55 Å from an atom of B. An atom of B (3.1 Å from the guest) lies off the sites, 1.55 Å from an atom of B."}, "B": {"energy, eV": 0.37, "form": "The guest is on a site of B, 0.0 Å from its centre. Empty or shared site: B (1.8 Å from the guest). An atom of B (2.1 Å from the guest) lies off the sites, 1.58 Å from an atom of B. An atom of B (2.1 Å from the guest) lies off the sites, 1.58 Å from an atom of B."}, "C": {"energy, eV": 1.05, "form": "The guest is on a site of B, 0.09 Å from its centre. An atom of B (2.2 Å from the guest) lies off the sites, 1.56 Å from an atom of B."}, "D": {"energy, eV": 1.49, "form": "The guest is on a site of B, 0.49 Å from its centre. Empty or shared sites: B (1.3 Å from the guest), B (2.6 Å from the guest), B (3.0 Å from the guest). An atom of B (2.3 Å from the guest) lies off the sites, 1.47 Å from an atom of B. An atom of B (3.0 Å from the guest) lies off the sites, 1.47 Å from an atom of B. An atom of B (3.2 Å from the guest) lies off the sites, 1.54 Å from an atom of B. An atom of B (3.2 Å from the guest) lies off the sites, 1.54 Å from an atom of B."}, "E": {"energy, eV": 1.74, "form": "The guest is on a site of B, 0.48 Å from its centre. Empty or shared sites: B (1.3 Å from the guest), B (3.0 Å from the guest). An atom of B (2.3 Å from the guest) lies off the sites, 1.51 Å from an atom of B. An atom of B (2.7 Å from the guest) lies off the sites, 1.56 Å from an atom of B. An atom of B (3.4 Å from the guest) lies off the sites, 1.56 Å from an atom of B."}, "F": {"energy, eV": 0.38, "form": "The guest lies off the sites, 0.91 Å from the nearest. Empty or shared sites: B (0.9 Å from the guest), B (0.9 Å from the guest), B (3.1 Å from the guest), B (3.1 Å from the guest). An atom of B (3.2 Å from the guest) lies off the sites, 1.57 Å from an atom of B. An atom of B (3.2 Å from the guest) lies off the sites, 1.57 Å from an atom of B. An atom of B (3.2 Å from the guest) lies off the sites, 1.57 Å from an atom of B. An atom of B (3.2 Å from the guest) lies off the sites, 1.57 Å from an atom of B."}}, "hops": [{"from": "A", "to": "B", "in which": "an atom of B moves 1.71 Å", "top, eV": 1.13}, {"from": "B", "to": "C", "in which": "an atom of B moves 2.36 Å", "top, eV": 1.43}, {"from": "C", "to": "B", "in which": "an atom of B moves 2.36 Å", "top, eV": 1.43}, {"from": "B", "to": "A", "in which": "an atom of B moves 1.71 Å", "top, eV": 1.13}, {"from": "A", "to": "D", "in which": "an atom of B moves 1.71 Å", "top, eV": 1.87}, {"from": "D", "to": "E", "in which": "an atom of B moves 0.65 Å", "top, eV": 1.84}, {"from": "E", "to": "F", "in which": "an atom of B moves 1.26 Å", "top, eV": 1.94}, {"from": "F", "to": "E", "in which": "an atom of B moves 1.26 Å", "top, eV": 1.94}, {"from": "E", "to": "D", "in which": "an atom of B moves 0.65 Å", "top, eV": 1.84}, {"from": "D", "to": "A", "in which": "an atom of B moves 1.71 Å", "top, eV": 1.87}]}, "notes_on_the_results": {"doubts": ["In r²SCAN this ideal crystal would gain by forming vacancies at any chemical potentials, so a real one probably differs from it, and nothing is given for an equilibrium."]}, "run_times": ["r²SCAN relaxation of the perfect supercell, in our DFT code (192 atoms): 84 s on 16 vCPUs (AMD EPYC).", "r²SCAN single points at the full cutoff, on the fine mesh with a search for lower electronic states, and on the coarse mesh, in our DFT code (192 atoms): 821 s on 16 vCPUs (AMD EPYC).", "single points in PBEsol, RPBE, optB86b-vdW, in our DFT code (192 atoms): 158 s on 8 vCPUs (AMD EPYC).", "relaxations of a reference crystal or molecule in each functional, in our DFT code, 8 runs (1 to 36 atoms): 5 to 56 s each on 8 vCPUs (AMD EPYC).", "a search for forms and paths with the learned potential PET-OMat-S 1.0, which only proposes structures, 2 runs (193 atoms): 4,244 to 7,476 s each on 8 vCPUs (AMD EPYC, Intel Xeon).", "a stretch of the search for the lowest path, which is many r²SCAN relaxations and elastic bands, in our DFT code (193 atoms): 1,372 s on one H100.", "r²SCAN single points at the full cutoff, on the fine mesh with a search for lower electronic states, and on the coarse mesh, in our DFT code, 8 runs (193 atoms): 31 to 41 s each on one H100.", "single points in PBEsol, RPBE, optB86b-vdW, in our DFT code (193 atoms): 57 s on one H100."]}